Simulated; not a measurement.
{"film": "amorphous In–Ga–Zn oxide (In:Ga:Zn = 2:1:3)", "defect": "an oxygen vacancy", "series": "Oxygen vacancies in amorphous In–Ga–Zn oxide (In:Ga:Zn = 2:1:3), from site to site", "method": "Plane-wave PAW DFT in our DFT code, at the one k-point (¼, ¼, ¼) and at the film's own fixed lattice. r²SCAN found the structures, with the middle of a smooth cutoff at 330 eV in the searches and then at 540 eV. HSE06, DD-PBE0 and HISS are single points at those structures, at 510 eV. DD-PBE0 has 1/ε∞ = 0.26 of exact exchange, by the film's calculated ε∞, and HISS is a double range-separated hybrid. An even number of electrons was relaxed without spin, and then tested for a lower magnetic state in r²SCAN, but in the hybrids only at saddles with a narrow gap. \"HSE06, relaxed\" is no single point, but has each structure converged again in HSE06. At each charge DFT relaxed starting structures about the site, and for a full shell that stayed there a learned potential proposed more. The lowest form at the site was taken, which needn't be the lowest in the cell. Where hops were searched, it then settled, step by step, into any lower minimum that it reaches with its electrons kept, either over less than 0.2 eV or, if that minimum is no hop away, by a way no higher than its lowest hop. Values are for the settled form unless they say otherwise. A vacancy lies at that O site of the perfect film which is left over when all O are matched to those by the least movement, so it can move while trapped electrons stay on some of the same metals. An ionised one often settles at another site, and its main level then includes that move. Annealing, which wasn't done, would let an ionised one find lower sites and the glass close up further about it, and so raise its levels. A hop moves an O or H by over 1.5 Å to another site, or changes what an H is bonded to. It keeps any trapped electrons at every minimum and saddle on its way, and in r²SCAN has a barrier back of at least 0.15 eV. Its barrier is r²SCAN's highest saddle over the start, with no zero-point energy or correction for images. Where it has several, those within 0.1 eV of that one were tested too, and some lower ones, as where its prefactor is large. Its rate adds the waiting time over any of them that lengthens the wait by a quarter or more in some method. An untested one may still be the slowest. A rate is along that one way, and counts no time in any minimum but the start. A hop's end may fall further. A single hop may be undone, so these aren't the activation energies of diffusion. Climbing-image nudged elastic bands (NEBs) ran towards the likeliest neighbouring minima. A saddle was sought at each hump, and any that converged was relaxed down both sides, until saddles, or NEBs with no hump, joined the two ends, or a few rounds had run. The lowest hops found are given, with each sort of end in turn. Rates are from harmonic transition-state theory with quantum modes and no thermal expansion, times Skodje and Truhlar's tunnelling factor for a parabolic barrier. A prefactor is one saddle's rate divided by exp(−barrier/kT), so it includes the zero-point energy, which the barrier leaves out. Every method's rate has r²SCAN's prefactor, in which any other mode within 15 cm⁻¹ of zero counts as 15. The modes are the whole cell's, at the lower cutoff. Structures and charges are r²SCAN's. In, Ga and Zn count as bonded to O within 2.65, 2.35 and 2.5 Å, and to H within 2.45, 2.2 and 2.25. A bond to O is broken or made if it passes that by 0.15 Å on both sides. Coordinates are in Å from the O, the vacant site, the H or the middle of two H.", "film's_making": "The film is modelled by 7 cubic, periodic and stoichiometric cells of 162 atoms, with no surface and no hydrogen of their own. A learned potential cooled each from a melt, at 10 K/ps from 1,900 to 700 K, at no pressure. 3 more of this film's cells were dropped for beginning to crystallise. r²SCAN relaxed the cells to zero pressure, though a cube keeps a shear stress of about 1 GPa, and aged them: it put a vacancy (neutral, and +2) or a proton at each O, or a hydride beside each metal atom, relaxed, undid that and relaxed again, and kept any form that was over 0.04 eV lower with no O–O or metal–metal bond. A wider search can still find lower ones. A sputtered or ALD film isn't made so, and its structure may differ.", "known_errors": "At 34 sites r²SCAN's search was repeated with twice the effort and another seed. Of their 50 lowest barriers, 37 stayed within 0.05 eV. The rest moved by a median of 24%, and three several-fold, mostly as the defect began in another form. At the full cutoff and with opposite finite differences, 12 hops' r²SCAN prefactors moved by 0.08 of a decade (root mean square; 20%), but the harmonic approximation itself wasn't tested. Converged again in cells eight times as large, in r²SCAN at the lower cutoff, 61 barriers moved by 0.10 eV (root mean square; 12% of their mean), and most where the defect rearranges the film widely. Nine more had saddles whose filled level lay over r²SCAN's conduction edge or within 0.3 eV of it, and at least four of those ionised. Even with their electrons kept at the defect, the nine fell by 25% on average (17% in HSE06 at those structures), and two by over 75%. At the same structures, 31 r²SCAN barriers differed in VASP by 0.05 eV (root mean square; 6%). Against the RPA at the same structures, 36 barriers of defects with H were on average 12% lower in r²SCAN, and 7 to 8% in HSE06 and DD-PBE0, while HISS's scattered by 12%. For 24 of bare vacancies, the root mean square difference was 5% in HSE06 and DD-PBE0, 10% in r²SCAN and 14% in HISS. ", "lab_check": "We found no measured barrier or rate that is known to be this defect's, so these values are unchecked. Models of films' anneals and transistors' drift that were built on like calculations have missed their tests against measurements.", "cell": {"atoms": "In24 Ga12 Zn36 O90", "side_Å": 12.63, "film's_density_g/cm³": 6.06}, "site": "cell 4, site 117 (In2Zn2), an O that was chosen at random, apart from its cell's others", "charges": [{"charge": "+2", "start": {"vacant_O_site_in_the_perfect_film": {"its_metals_(and_how_many_O_each_has)": "Zn at 1.94 Å (4 O), Zn at 1.97 Å (4 O), In at 2.12 Å (5 O), In at 2.27 Å (6 O)", "Bader_charge_e": -1.29, "electron's_potential_energy_over_the_mean_at_O_eV": -0.12}}, "search": "11 relaxations at neighbouring places, 42 NEBs and 47 saddles", "hops": [{"hop": "the vacancy moves", "saddles_on_the_way": 8, "at_the_highest": "a rearrangement on the way", "film's_change": {"furthest_move": "O by 2.45 Å", "move_over_0.5_Å": "9 O and 5 Zn", "bonds_broken": "1 In–O and 8 Zn–O", "bonds_made": "3 In–O and 9 Zn–O"}, "saddle": {"its_unstable_mode_moves_most": "O", "moving_O's_metals": "Zn at 1.97 Å (4 O), In at 2.01 Å (5 O), In at 2.02 Å (5 O)", "atoms_within_3.5_Å_of_the_moving_O_xyz": "O 0.00 0.00 0.00; Zn -0.70 1.34 1.27; In -1.49 -1.33 0.19; In 1.90 0.65 -0.23; O 0.80 2.00 -1.52; O -2.45 0.50 1.09; O 0.07 -2.53 1.20; O -2.28 -0.43 -1.60; In -0.79 0.87 -2.66; O 2.54 -1.21 0.82; O 0.10 0.62 2.94; In 1.22 -1.25 2.57; Zn 1.65 -2.88 0.08; O 2.40 1.89 1.41; O -0.68 3.20 1.00; O 2.78 0.21 -2.05", "imaginary_wavenumber_cm⁻¹": 72}, "end": {"metals_about_the_emptied_site": "In3Zn"}, "end_over_the_start_eV": {"r²SCAN": -0.76, "HSE06": -0.8, "DD-PBE0": -0.81, "HISS": -0.94, "HSE06, relaxed": -0.79}, "barrier_eV": {"r²SCAN": 0.38, "HSE06": 0.32, "DD-PBE0": 0.31, "HISS": 0.16, "HSE06, relaxed": 0.32}, "barrier's_range_across_methods": {"eV": 0.22, "percent_of_their_mean": 74}, "zero-point_change_eV": 0.07, "other_saddles_that_slow_it": [{"over_r²SCAN's_highest_eV": {"r²SCAN": -0.01, "HSE06": 0.0, "DD-PBE0": 0.01, "HISS": 0.13}, "imaginary_wavenumber_cm⁻¹": 64, "zero-point_change_eV": -0.01, "prefactor_THz": {"100 °C": 9.9, "250 °C": 10.0, "400 °C": 10.0}}, {"over_r²SCAN's_highest_eV": {"r²SCAN": -0.06, "HSE06": -0.03, "DD-PBE0": -0.02, "HISS": 0.1}, "imaginary_wavenumber_cm⁻¹": 94, "zero-point_change_eV": -0.01, "prefactor_THz": {"100 °C": 11.0, "250 °C": 11.0, "400 °C": 11.0}}, {"over_r²SCAN's_highest_eV": {"r²SCAN": -0.17, "HSE06": -0.18, "DD-PBE0": -0.18, "HISS": -0.21}, "imaginary_wavenumber_cm⁻¹": 74, "zero-point_change_eV": 0.08, "prefactor_THz": {"100 °C": 0.032, "250 °C": 0.048, "400 °C": 0.057}}, {"over_r²SCAN's_highest_eV": {"r²SCAN": -0.23, "HSE06": -0.15, "DD-PBE0": -0.13, "HISS": 0.07}, "imaginary_wavenumber_cm⁻¹": 54, "zero-point_change_eV": -0.02, "prefactor_THz": {"100 °C": 5.5, "250 °C": 5.2, "400 °C": 5.0}}], "rates": {"100 °C": {"prefactor_THz": 0.19, "log10_of_the_rate_per_second": {"r²SCAN": 6.2, "HSE06": 6.9, "DD-PBE0": 7.1, "HISS": 8.8, "HSE06, relaxed": 6.9}, "range_in_decades": 2.6}, "250 °C": {"prefactor_THz": 0.27, "log10_of_the_rate_per_second": {"r²SCAN": 7.7, "HSE06": 8.3, "DD-PBE0": 8.4, "HISS": 9.6, "HSE06, relaxed": 8.2}, "range_in_decades": 1.9}, "400 °C": {"prefactor_THz": 0.32, "log10_of_the_rate_per_second": {"r²SCAN": 8.6, "HSE06": 9.0, "DD-PBE0": 9.1, "HISS": 10.1, "HSE06, relaxed": 9.0}, "range_in_decades": 1.5}}, "notes": ["Its rates count the other saddles given too, while the barrier and the prefactor beside them are those of r²SCAN's highest alone. A height over it is from single points at both saddles, as the search left them, with spin tested only at a narrow gap. Relaxed HSE06 takes HSE06's."]}, {"hop": "the vacancy moves", "saddles_on_the_way": 11, "at_the_highest": "a rearrangement on the way", "film's_change": {"furthest_move": "O by 2.38 Å", "move_over_0.5_Å": "9 O, 8 Zn and 1 In", "bonds_broken": "3 In–O and 9 Zn–O", "bonds_made": "5 In–O and 11 Zn–O"}, "saddle": {"its_unstable_mode_moves_most": "O", "moving_O's_metals": "Zn at 1.82 Å (3 O), Zn at 1.86 Å (4 O), Zn at 1.94 Å (4 O)", "atoms_within_3.5_Å_of_the_moving_O_xyz": "O 0.00 0.00 0.00; Zn 0.10 1.75 0.52; Zn -0.45 -1.66 0.72; Zn 1.26 0.35 -1.43; O -1.58 2.42 -0.33; Zn -2.22 1.00 -1.59; O -1.90 -2.20 -0.51; O 2.32 1.76 -0.66; O 1.09 -1.02 -2.74; O -1.09 -1.70 2.59; O 0.03 1.79 -2.76; O 0.66 -3.26 1.03", "imaginary_wavenumber_cm⁻¹": 65}, "end": {"metals_about_the_emptied_site": "Zn4"}, "end_over_the_start_eV": {"r²SCAN": 0.22, "HSE06": 0.33, "DD-PBE0": 0.34, "HISS": 0.45, "HSE06, relaxed": 0.33}, "barrier_eV": {"r²SCAN": 0.57, "HSE06": 0.59, "DD-PBE0": 0.58, "HISS": 0.53, "HSE06, relaxed": 0.59}, "barrier's_range_across_methods": {"eV": 0.06, "percent_of_their_mean": 10}, "zero-point_change_eV": 0.01, "other_saddles_that_slow_it": [{"over_r²SCAN's_highest_eV": {"r²SCAN": -0.21, "HSE06": -0.24, "DD-PBE0": -0.25, "HISS": -0.26}, "imaginary_wavenumber_cm⁻¹": 59, "zero-point_change_eV": 0.03, "prefactor_THz": {"100 °C": 0.96, "250 °C": 1.1, "400 °C": 1.2}}], "rates": {"100 °C": {"prefactor_THz": 36.0, "log10_of_the_rate_per_second": {"r²SCAN": 5.8, "HSE06": 5.6, "DD-PBE0": 5.7, "HISS": 6.4, "HSE06, relaxed": 5.6}, "range_in_decades": 0.8}, "250 °C": {"prefactor_THz": 42.0, "log10_of_the_rate_per_second": {"r²SCAN": 8.0, "HSE06": 7.9, "DD-PBE0": 8.0, "HISS": 8.5, "HSE06, relaxed": 7.9}, "range_in_decades": 0.6}, "400 °C": {"prefactor_THz": 45.0, "log10_of_the_rate_per_second": {"r²SCAN": 9.1, "HSE06": 9.1, "DD-PBE0": 9.1, "HISS": 9.5, "HSE06, relaxed": 9.0}, "range_in_decades": 0.5}}, "notes": ["Its rates count the other saddle given too, while the barrier and the prefactor beside them are those of r²SCAN's highest alone. A height over it is from single points at both saddles, as the search left them, with spin tested only at a narrow gap. Relaxed HSE06 takes HSE06's."]}, {"hop": "the vacancy moves", "saddles_on_the_way": 7, "at_the_highest": "a rearrangement on the way", "film's_change": {"furthest_move": "O by 2.18 Å", "move_over_0.5_Å": "9 O and 3 Zn", "bonds_broken": "2 In–O and 7 Zn–O", "bonds_made": "4 In–O, 1 Ga–O and 7 Zn–O"}, "saddle": {"its_unstable_mode_moves_most": "O", "moving_O's_metals": "Zn at 1.92 Å (4 O), Zn at 2.09 Å (5 O), In at 2.14 Å (5 O)", "atoms_within_3.5_Å_of_the_moving_O_xyz": "O 0.00 0.00 0.00; Zn -1.01 -1.59 0.34; Zn 1.54 1.05 -0.93; In -0.88 1.94 0.13; O 0.03 1.85 -1.89; Zn -0.56 0.20 -2.60; O -2.39 1.21 1.32; O 0.28 -2.74 1.36; O 2.34 2.04 0.74; O -2.51 -1.31 1.57; Zn 1.26 -1.30 2.76; O 3.26 0.20 -0.89"}, "end": {"metals_about_the_emptied_site": "In3Zn"}, "end_over_the_start_eV": {"r²SCAN": 0.49, "HSE06": 0.5, "DD-PBE0": 0.49, "HISS": 0.44, "HSE06, relaxed": 0.48}, "barrier_eV": {"r²SCAN": 0.7, "HSE06": 0.76, "DD-PBE0": 0.75, "HISS": 0.73, "HSE06, relaxed": 0.74}, "barrier's_range_across_methods": {"eV": 0.06, "percent_of_their_mean": 8}, "notes": ["It has no rates, as the start or the saddle has another imaginary mode, or the saddle none."]}]}, {"charge": "0", "start": {"vacant_O_site_in_the_perfect_film": {"its_metals_(and_how_many_O_each_has)": "Zn at 1.94 Å (4 O), Zn at 1.97 Å (4 O), In at 2.12 Å (5 O), In at 2.27 Å (6 O)", "Bader_charge_e": -1.29, "electron's_potential_energy_over_the_mean_at_O_eV": -0.12}, "trapped_electrons": {"of_the_highest_filled_level": "In with 4 O has 17% (and gains 0.61 e), Zn with 3 O has 13% (and gains 0.39 e), Zn with 4 O has 7% (and gains 0.19 e)", "closest_of_those_metals": "In–Zn at 2.81 Å, against 3.01 in the perfect film"}}, "search": "12 relaxations at neighbouring places, 31 NEBs and 32 saddles", "ionising": "It can give electrons to the conduction band. In r²SCAN the lowest such way found has its top 0.45 eV over the start. That is only an upper bound, and has no rate, since the band lies well over its true edge at this k-point. That way is lower than any hop that was found at this charge, so in r²SCAN it would probably ionise first.", "hops": [{"hop": "the vacancy moves", "saddles_on_the_way": 2, "film's_change": {"furthest_move": "O by 2.25 Å", "move_over_0.5_Å": "4 O and 2 Zn", "bonds_broken": "2 In–O and 5 Zn–O", "bonds_made": "3 In–O and 5 Zn–O"}, "saddle": {"its_unstable_mode_moves_most": "O", "moving_O's_metals": "Zn at 1.96 Å (3 O), In at 2.12 Å (6 O), In at 2.30 Å (4 O), Zn at 2.43 Å (5 O)", "atoms_within_3.5_Å_of_the_moving_O_xyz": "O 0.00 0.00 0.00; Zn 1.81 -0.53 0.53; In -0.74 1.99 0.08; In -0.62 -0.51 2.15; Zn 0.25 -1.51 -1.89; O -2.13 0.81 1.36; O -1.71 -1.60 -1.54; O 1.98 -1.75 -0.96; In -2.98 -0.16 -0.43; O 2.75 1.19 0.82; O -2.27 1.66 -1.35; O 0.68 2.85 1.54; O 0.58 2.97 -1.36", "imaginary_wavenumber_cm⁻¹": 73}, "end": {"trapped_electrons": {"of_the_highest_filled_level": "Zn with 3 O has 16% (and gains 0.42 e), Zn with 3 O has 14% (and gains 0.34 e)", "closest_of_those_metals": "Zn–Zn at 2.46 Å, against 3.23 in the perfect film"}, "metals_about_the_emptied_site": "In2Zn2"}, "end_over_the_start_eV": {"r²SCAN": 0.41, "HSE06": 0.53, "DD-PBE0": 0.57, "HISS": 0.56, "HSE06, relaxed": 0.48}, "barrier_eV": {"r²SCAN": 0.87, "HSE06": 0.92, "DD-PBE0": 0.92, "HISS": 0.91, "HSE06, relaxed": 0.91}, "barrier's_range_across_methods": {"eV": 0.05, "percent_of_their_mean": 6}, "zero-point_change_eV": 0.02, "rates": {"100 °C": {"prefactor_THz": 2.8, "log10_of_the_rate_per_second": {"r²SCAN": 0.7, "HSE06": 0.1, "DD-PBE0": 0.0, "HISS": 0.1, "HSE06, relaxed": 0.1}, "range_in_decades": 0.7}, "250 °C": {"prefactor_THz": 3.2, "log10_of_the_rate_per_second": {"r²SCAN": 4.2, "HSE06": 3.7, "DD-PBE0": 3.7, "HISS": 3.7, "HSE06, relaxed": 3.7}, "range_in_decades": 0.5}, "400 °C": {"prefactor_THz": 3.4, "log10_of_the_rate_per_second": {"r²SCAN": 6.0, "HSE06": 5.7, "DD-PBE0": 5.6, "HISS": 5.7, "HSE06, relaxed": 5.7}, "range_in_decades": 0.4}}, "notes": ["At the end, in r²SCAN, HSE06, HISS and relaxed HSE06, the highest filled level lies over the conduction edge or within 0.3 eV of it, so in a larger cell the band may take its electrons."]}]}], "note_on_the_runs": "A run of rough relaxations has up to four, with the time of all and the steps of the longest.", "run_times": ["rough r²SCAN relaxations of a search, in our DFT code, 6 runs (161 atoms): 345 to 1,501 s each on 4 vCPUs (AMD EPYC, Intel Xeon).", "rough r²SCAN bands, with their saddles and descents, in our DFT code, 30 runs (161 atoms): 179 to 2,585 s each on 8 vCPUs (AMD EPYC, Intel Xeon).", "rough r²SCAN bands, with their saddles and descents, in our DFT code, 43 runs (161 atoms): 108 to 5,798 s each on 4 vCPUs (AMD EPYC, Intel Xeon).", "r²SCAN saddle search and single point, in our DFT code, 5 runs (161 atoms): 190 to 729 s each on 8 vCPUs (AMD EPYC, Intel Xeon).", "single points in HSE06, DD-PBE0, HISS, with the search for lower states, in our DFT code, 8 runs (161 atoms): 39 to 87 s each on one H100.", "HSE06 saddle search and single point, in our DFT code, 4 runs (161 atoms): 35 to 45 s each on one H100.", "r²SCAN relaxation and single point, in our DFT code, 4 runs (161 atoms): 513 to 632 s each on 8 vCPUs (Intel Xeon).", "HSE06 relaxation and single point, in our DFT code, 4 runs (161 atoms): 22 to 28 s each on one H100.", "the whole cell's rough r²SCAN force constants, by finite differences, in our DFT code, 15 runs (161 atoms): 161 to 273 s each on one H100.", "single points in r²SCAN, HSE06, DD-PBE0, HISS, with the search for lower states, in our DFT code, 11 runs (161 atoms): 37 to 73 s each on one H100."]}